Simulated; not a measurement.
{"series": "Ordered monolayers: R = dodecyl; bare rutile GeO₂(110); 4.20 molecules per nm²", "what_changes": "the head", "about": "These values are gathered from the members' own records, and the series may have further members that aren't given here. A pair of members is compared in the methods that have both. The methods disagree on it if two put it in opposite orders, each by more than any stated margin, and it's otherwise too close to tell if one is within that margin. Signs are counted likewise. A percentage is null where the mean size is within the margin. Agreement between methods doesn't show that they're right.", "quantities": [{"quantity": "the energy of the equation, per molecule, in eV", "methods_and_checks": ["Plane-wave PAW DFT in VASP 6.6.1, at 0 K with no vibrations. rev-vdW-DF2 relaxed the structures, and r²SCAN+rVV10, optB88-vdW and BEEF-vdW are single points on those. These calculations missed our marks against measured monolayers, as their changes of work function are off by 69 to 87%, mostly too negative, and their energies are unchecked. A second, harder search of 55 random layers found a packing over 0.1 eV lower for 3 of them, by up to 0.3 eV (16%). It moved their changes of work function, which depend strongly on the packing, by about 0.14 eV (12%) on average, and by up to 1.6 eV."], "members": [{"member": "R–COOH → RCOO* + H*", "note": "Protons moved as it relaxed. In each cell the molecules have given 2 to the face, where by the equation they give 3. The values are of the relaxed structure.", "rev-vdW-DF2": -2.66, "r²SCAN+rVV10": -2.97, "optB88-vdW": -3.18, "BEEF-vdW": -1.85}, {"member": "R–NH₂ → RNH₂*", "note": "Not every molecule has a bond to the face, going by distances.", "rev-vdW-DF2": -2.31, "r²SCAN+rVV10": -2.44, "optB88-vdW": -2.77, "BEEF-vdW": -1.85}, {"member": "R–OH → RO* + H*", "note": "Protons moved as it relaxed. In each cell the molecules have given 2 to the face, where by the equation they give 3. The values are of the relaxed structure.", "rev-vdW-DF2": -2.21, "r²SCAN+rVV10": -2.41, "optB88-vdW": -2.66, "BEEF-vdW": -1.54}, {"member": "R–PO(OH)₂ → RPO₃H* + H*", "note": "Not every molecule has a bond to the face, going by distances. A proton has passed between the cell's heads, which hold 0 and 1 and 2 acidic H, so the equation gives only their average form.", "rev-vdW-DF2": -3.26, "r²SCAN+rVV10": -3.6, "optB88-vdW": -3.79, "BEEF-vdW": -2.51}, {"member": "R–SO₃H → RSO₃* + H*", "note": "Not every molecule has a bond to the face, going by distances. Protons moved as it relaxed. In each cell the molecules have given 2 to the face, where by the equation they give 3. The values are of the relaxed structure.", "rev-vdW-DF2": -2.75, "r²SCAN+rVV10": -3.06, "optB88-vdW": -3.27, "BEEF-vdW": -2.17}], "agreement": {"margin": 0.1, "all methods": {"on_each_member's_sign": {"agree": 5, "disagree": 0}, "on_each_pair's_order": {"agree": 7, "disagree": 0, "too_close_to_tell": 3}}, "r²SCAN+rVV10 against rev-vdW-DF2": {"on_each_member's_sign": {"agree": 5, "disagree": 0}, "on_each_pair's_order": {"agree": 8, "disagree": 0, "too_close_to_tell": 2}, "mean_difference": -0.258, "mean_absolute_difference_as_percent_of_the_mean_size": 9.8, "mean_absolute_difference_in_changes_between_members_as_percent_of_their_mean_size": 20.9}, "optB88-vdW against rev-vdW-DF2": {"on_each_member's_sign": {"agree": 5, "disagree": 0}, "on_each_pair's_order": {"agree": 8, "disagree": 0, "too_close_to_tell": 2}, "mean_difference": -0.496, "mean_absolute_difference_as_percent_of_the_mean_size": 18.8, "mean_absolute_difference_in_changes_between_members_as_percent_of_their_mean_size": 8.7}, "BEEF-vdW against rev-vdW-DF2": {"on_each_member's_sign": {"agree": 5, "disagree": 0}, "on_each_pair's_order": {"agree": 7, "disagree": 0, "too_close_to_tell": 3}, "mean_difference": 0.654, "mean_absolute_difference_as_percent_of_the_mean_size": 24.8, "mean_absolute_difference_in_changes_between_members_as_percent_of_their_mean_size": 34.3}}}, {"quantity": "the change of work function, in eV", "methods_and_checks": ["Plane-wave PAW DFT in VASP 6.6.1, at 0 K with no vibrations. rev-vdW-DF2 relaxed the structures, and r²SCAN+rVV10, optB88-vdW and BEEF-vdW are single points on those. These calculations missed our marks against measured monolayers, as their changes of work function are off by 69 to 87%, mostly too negative, and their energies are unchecked. A second, harder search of 55 random layers found a packing over 0.1 eV lower for 3 of them, by up to 0.3 eV (16%). It moved their changes of work function, which depend strongly on the packing, by about 0.14 eV (12%) on average, and by up to 1.6 eV."], "members": [{"member": "R–COOH → RCOO* + H*", "note": "Protons moved as it relaxed. In each cell the molecules have given 2 to the face, where by the equation they give 3. The values are of the relaxed structure.", "rev-vdW-DF2": -2.49, "r²SCAN+rVV10": -2.56, "optB88-vdW": -2.49, "BEEF-vdW": -2.44}, {"member": "R–NH₂ → RNH₂*", "note": "Not every molecule has a bond to the face, going by distances.", "rev-vdW-DF2": -2.91, "r²SCAN+rVV10": -2.97, "optB88-vdW": -2.92, "BEEF-vdW": -2.9}, {"member": "R–OH → RO* + H*", "note": "Protons moved as it relaxed. In each cell the molecules have given 2 to the face, where by the equation they give 3. The values are of the relaxed structure.", "rev-vdW-DF2": -2.23, "r²SCAN+rVV10": -2.27, "optB88-vdW": -2.23, "BEEF-vdW": -2.18}, {"member": "R–PO(OH)₂ → RPO₃H* + H*", "note": "Not every molecule has a bond to the face, going by distances. A proton has passed between the cell's heads, which hold 0 and 1 and 2 acidic H, so the equation gives only their average form.", "rev-vdW-DF2": -2.05, "r²SCAN+rVV10": -2.08, "optB88-vdW": -2.05, "BEEF-vdW": -1.98}, {"member": "R–SO₃H → RSO₃* + H*", "note": "Not every molecule has a bond to the face, going by distances. Protons moved as it relaxed. In each cell the molecules have given 2 to the face, where by the equation they give 3. The values are of the relaxed structure.", "rev-vdW-DF2": -2.27, "r²SCAN+rVV10": -2.32, "optB88-vdW": -2.27, "BEEF-vdW": -2.21}], "agreement": {"margin": 0.3, "all methods": {"on_each_member's_sign": {"agree": 5, "disagree": 0}, "on_each_pair's_order": {"agree": 5, "disagree": 0, "too_close_to_tell": 5}}, "r²SCAN+rVV10 against rev-vdW-DF2": {"on_each_member's_sign": {"agree": 5, "disagree": 0}, "on_each_pair's_order": {"agree": 5, "disagree": 0, "too_close_to_tell": 5}, "mean_difference": -0.05, "mean_absolute_difference_as_percent_of_the_mean_size": 2.1, "mean_absolute_difference_in_changes_between_members_as_percent_of_their_mean_size": 5.1}, "optB88-vdW against rev-vdW-DF2": {"on_each_member's_sign": {"agree": 5, "disagree": 0}, "on_each_pair's_order": {"agree": 5, "disagree": 0, "too_close_to_tell": 5}, "mean_difference": -0.002, "mean_absolute_difference_as_percent_of_the_mean_size": 0.1, "mean_absolute_difference_in_changes_between_members_as_percent_of_their_mean_size": 1.0}, "BEEF-vdW against rev-vdW-DF2": {"on_each_member's_sign": {"agree": 5, "disagree": 0}, "on_each_pair's_order": {"agree": 5, "disagree": 0, "too_close_to_tell": 5}, "mean_difference": 0.048, "mean_absolute_difference_as_percent_of_the_mean_size": 2.0, "mean_absolute_difference_in_changes_between_members_as_percent_of_their_mean_size": 6.6}}}]}